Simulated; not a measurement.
{"material": "Pmc2₁ AlGaN₂(010) [wurtzite (10-10)] on P-3m1 SrZn₂P₂(10-11)", "family": "junctions of semiconductors and insulators", "design": {"substrate": "SrZn2P2", "film": "AlGaN2", "fit": 1}, "method": "One abrupt interface between two stoichiometric slabs in vacuum, at 0 K, with the film strained to the substrate. Indices are on the axes of each space group's standard setting. Each crystal was relaxed beforehand in r²SCAN+rVV10 in VASP. The learned potential PET-MAD ranked its faces and endings, and with D3 chose the arrangement, and but for magnetic metals and some other magnets set the film's thinning and inner displacements and each slab's far face, which DFT holds as they are. r²SCAN+rVV10 in our DFT code (PAW, 480 eV, dipole correction) relaxed up to 6 Å on each side of the interface, and the same atoms of each slab alone, for up to three pairs of endings. The values are those of the pair with the highest work of separation less the cost of its two cuts, which is the potential's less what the bare slabs gain in DFT. Band edges are those of the unstrained bulk crystals in HSE06, plus any spin–orbit shift from r²SCAN in VASP, lined up by the atoms' potentials in each slab's middle, and followed to the interface along any field there.", "check_against_measurements": {"summary": "The valence offsets were compared with published measurements on 103 pairs, whatever face was measured, and the conduction offsets on 40, many of them derived from measured gaps. They were 0.91 and 0.93 eV off (root mean square). Half of the valence offsets were within 0.38 eV, but 19 missed by over 1 eV, and the worst by 3.9 eV. Sorted afterwards, those with a face that is said to be made neutral by a partly filled plane, or with a warning of a field, did no better than predicting no change, and those with a gap of over 6 eV were about 1.2 eV off. The work and the dipole are unchecked. About a fifth of the library was added after this comparison: most of its magnets, ordered alloys and semimetals, every crystal of over 24 atoms, and those with Pr, Nd or a noble gas.", "properties": {"valence offset": {"bar": "missed, with a mean error in a change of 0.92 eV, against a bar of 0.35 and 1.76 for predicting no change", "least_change_taken_as_resolved": "0.95 eV"}, "conduction offset": {"bar": "missed, with a mean error in a change of 0.70 eV, against a bar of 0.35 and 1.42 for predicting no change", "least_change_taken_as_resolved": "0.95 eV"}}}, "warnings": ["Under this face, AlGaN₂'s ordered cell has planes with unlike shares of Ga and Al, where a random alloy's are alike. So its bare levels and the values belong to this ordering and ending, and needn't be the alloy's.", "AlGaN₂ is a small ordered cell, which stands for a crystal whose mixed atoms are usually disordered. Its gap and band edges may differ from a random one's by a few tenths of an eV.", "Nothing tests how far the two crystals would react in time, or whether this interface could be grown. Other faces, endings or oxygen contents can give very different values."], "substrate": {"formula": "SrZn2P2", "space_group": "P-3m1", "lattice_lengths_A": [4.068, 4.068, 7.079], "face": "(10-11)", "cells_in_the_ending": 1, "outer_planes_before_relaxing": "Zn, SrP at 0.8 Å, P at 1.1 Å, Zn at 1.9 Å", "on_the_relaxed_bare_face": "each element's outermost atom lies at a depth of 0.0 Å for Zn, 0.1 Å for P and 0.3 Å for Sr", "hse06_gap_eV": 1.45, "r2scan_rvv10_gap_without_spin_orbit_coupling_eV": 1.05, "spin_orbit_coupling_included": true, "bare_ionisation_energy_eV": 3.99, "bare_electron_affinity_eV": 2.54}, "film": {"formula": "AlGaN2", "space_group": "Pmc2_1", "lattice_lengths_A": [3.141, 5.435, 5.088], "face": "(010)", "cells_in_the_ending": 1, "outer_planes_before_relaxing": "GaN, AlN at 0.9 Å, AlN at 2.7 Å", "on_the_relaxed_bare_face": "each element's outermost atom lies at a depth of 0.0 Å for N, 0.2 Å for Ga and 0.7 Å for Al", "note": "The lattice lengths are the unstrained crystal's, and the bare levels the strained film's.", "hse06_gap_eV": 4.39, "r2scan_rvv10_gap_without_spin_orbit_coupling_eV": 3.55, "spin_orbit_coupling_included": true, "bare_ionisation_energy_eV": 6.79, "bare_electron_affinity_eV": 2.4}, "fit": "4 cells of AlGaN₂(010) on 2 of SrZn₂P₂(10-11), with [201] along [1-210], in 64.3 Å² and 198 atoms; the film is strained by +2.5% and −1.8% in the plane and −0.3% along its normal", "values": {"valence_offset_eV": -1.92, "conduction_offset_eV": 1.02, "work_of_separation_J_per_m2": 1.06, "shortest_distance_across_A": 1.98, "interface_dipole_eV": 0.88, "alignment": "straddling (type I), with the lower conduction edge in SrZn₂P₂ and the higher valence edge in SrZn₂P₂"}, "standard_errors": {}, "definitions": {"valence_offset_eV": "The film's valence edge less the substrate's.", "conduction_offset_eV": "The film's conduction edge less the substrate's.", "work_of_separation_J_per_m2": "The energy to part the interface into two relaxed slabs, with the film still strained.", "shortest_distance_across_A": "The shortest distance between an atom of the substrate and one of the film.", "interface_dipole_eV": "How far joining raises the film's levels against the substrate's, from where a common vacuum level puts them."}, "search": ["the learned potential PET-MAD, with D3's dispersion, relaxed 32 placings, and has a work of separation of 1.17 J/m² for this one", "SrZn₂P₂ ends, before relaxing and in one cell of its face, in Zn, SrP at 0.8 Å, P at 1.1 Å, Zn at 1.9 Å", "AlGaN₂ ends, before relaxing and in one cell of its face, in GaN, AlN at 0.9 Å, AlN at 2.7 Å", "AlGaN₂'s indices are on its ordered cell's axes, and its (010) is the (10-10) face of its parent wurtzite"], "other_endings": [], "bonding": "shortest distance across 1.98 Å (N–Zn, the film's atom first); contacts within 1.17 times their covalent radii and 0.7 Å of both atoms' shortest: N–Zn 3.1 per nm² at 1.98–2.12 Å, Ga–P 4.7 per nm² at 2.55–2.68 Å, Ga–Zn 3.1 per nm² at 2.60–2.78 Å, N–Sr 3.1 per nm² at 2.61–2.98 Å, Ga–Sr 3.1 per nm² at 3.18–3.31 Å", "structure": {"cell_A": [[-8.136, 0.0, 0.0], [-2.034, -7.907, 0.0], [0.0, 0.0, 56.0]], "symbols": "Zn P Sr P Zn Zn P Sr P Zn Zn P Sr P Zn Zn P Sr P Zn Zn P Sr P Zn Zn P Sr P Zn Zn P Sr P Zn Zn P Sr P Zn Zn P Sr P Zn Zn P Sr P Zn Zn P Sr P Zn Zn P Sr P Zn Zn P Sr P Zn Zn P Sr P Zn Ga N Al N N Al N Ga Ga N Al N N Al N Ga Ga N Al N N Al N Ga Ga N Al N N Al N Ga Ga N Al N N Al N Ga Ga N Al N N Al N Ga Ga N Al N N Al N Ga Ga N Al N N Al N Ga Ga N Al N N Al N Ga Ga N Al N N Al N Ga Ga N Al N N Al N Ga Ga N Al N N Al N Ga Ga N Al N N Al N Ga Ga N Al N N Al N Ga Ga N Al N N Al N Ga Ga N Al N N Al N Ga", "substrate_atoms": 70, "positions_from_the_learned_potential_A": [[-6.1, -4.95, 7.18], [-4.07, -3.78, 7.36], [-6.11, -1.54, 7.51], [-6.11, -7.21, 7.72], [-4.07, -6.17, 8.61], [-4.07, -3.37, 9.79], [-6.1, -2.22, 10.51], [-6.11, -7.87, 10.73], [-4.07, -5.6, 10.94], [-6.1, -4.46, 11.65], [-6.1, -1.76, 12.93], [-4.07, -0.64, 13.69], [-4.07, -6.28, 13.87], [-6.1, -4.01, 14.05], [-4.07, -2.89, 14.81], [-4.07, -0.19, 16.09], [-4.07, -6.98, 16.84], [-6.1, -4.71, 17.02], [-4.07, -2.44, 17.21], [-6.1, -1.32, 17.96], [-4.07, -6.53, 19.24], [-6.1, -5.41, 20.0], [-4.07, -3.14, 20.18], [-6.1, -0.87, 20.36], [-6.1, -7.66, 21.11], [-6.08, -5.01, 22.42], [-4.08, -3.84, 23.14], [-6.09, -1.55, 23.24], [-6.06, -7.26, 23.51], [-4.14, -6.02, 24.35], [-4.17, -3.35, 25.58], [-6.17, -2.01, 26.06], [-3.87, -0.2, 26.79], [-4.07, -5.42, 26.78], [-6.63, -3.9, 27.26], [-2.04, -4.95, 7.18], [-8.14, -3.78, 7.36], [-2.04, -1.54, 7.51], [-2.04, -7.21, 7.72], [-8.14, -6.17, 8.61], [-8.14, -3.37, 9.79], [-2.04, -2.22, 10.51], [-2.04, -7.87, 10.73], [-8.14, -5.6, 10.94], [-2.03, -4.46, 11.65], [-2.03, -1.76, 12.93], [-8.14, -0.64, 13.69], [-8.14, -6.28, 13.87], [-2.03, -4.01, 14.05], [-8.14, -2.89, 14.81], [-8.14, -0.19, 16.09], [-8.14, -6.98, 16.84], [-2.03, -4.71, 17.02], [-8.14, -2.44, 17.21], [-2.03, -1.32, 17.96], [-8.14, -6.53, 19.24], [-2.03, -5.41, 20.0], [-8.14, -3.14, 20.18], [-2.03, -0.87, 20.36], [-2.03, -7.66, 21.11], [-2.07, -5.0, 22.41], [-8.15, -3.91, 23.11], [-2.06, -1.6, 23.37], [-2.07, -7.2, 23.56], [-8.07, -6.2, 24.24], [-8.14, -3.17, 25.33], [-1.97, -2.47, 26.49], [-2.13, -7.77, 26.56], [-7.87, -5.84, 26.6], [-1.71, -4.77, 27.33], [-4.32, -0.84, 48.62], [-7.45, -7.32, 48.82], [-6.5, -5.91, 48.08], [-7.65, -4.42, 47.98], [-6.13, -6.39, 46.23], [-4.99, -7.87, 46.16], [-8.96, -5.35, 45.36], [-7.77, -6.91, 45.33], [-4.22, -0.96, 43.49], [-7.44, -7.32, 43.45], [-6.51, -5.9, 42.6], [-7.66, -4.42, 42.57], [-6.13, -6.39, 40.82], [-4.98, -7.88, 40.79], [-8.97, -5.35, 39.94], [-7.78, -6.89, 39.9], [-4.22, -0.96, 38.07], [-7.44, -7.32, 38.03], [-6.51, -5.9, 37.18], [-7.66, -4.42, 37.15], [-6.13, -6.39, 35.4], [-4.98, -7.88, 35.37], [-8.97, -5.35, 34.52], [-7.78, -6.89, 34.49], [-4.23, -0.97, 32.66], [-7.42, -7.32, 32.61], [-6.5, -5.9, 31.76], [-7.65, -4.42, 31.77], [-6.14, -6.41, 29.93], [-2.96, -0.0, 29.96], [-9.08, -5.26, 29.22], [-7.87, -6.72, 29.08], [-3.81, -6.77, 48.62], [-4.91, -5.34, 48.82], [-3.96, -3.94, 48.08], [-5.11, -2.45, 47.98], [-3.59, -4.41, 46.23], [-2.45, -5.9, 46.16], [-6.42, -3.38, 45.36], [-5.23, -4.93, 45.33], [-3.71, -6.89, 43.49], [-4.9, -5.35, 43.45], [-3.96, -3.93, 42.6], [-5.11, -2.44, 42.57], [-3.59, -4.42, 40.82], [-2.44, -5.9, 40.79], [-6.42, -3.37, 39.94], [-5.24, -4.92, 39.9], [-3.71, -6.89, 38.07], [-4.9, -5.35, 38.03], [-3.96, -3.93, 37.18], [-5.11, -2.44, 37.15], [-3.59, -4.42, 35.4], [-2.44, -5.9, 35.37], [-6.42, -3.37, 34.52], [-5.24, -4.92, 34.49], [-3.71, -6.9, 32.67], [-4.89, -5.34, 32.6], [-3.98, -3.9, 31.77], [-5.13, -2.42, 31.71], [-3.56, -4.36, 29.98], [-2.48, -5.9, 30.0], [-6.4, -3.48, 29.16], [-5.14, -4.97, 29.09], [-1.26, -4.79, 48.62], [-2.36, -3.37, 48.82], [-1.42, -1.96, 48.08], [-2.56, -0.47, 47.98], [-1.05, -2.43, 46.23], [-8.04, -3.92, 46.16], [-3.88, -1.4, 45.36], [-2.68, -2.95, 45.33], [-9.3, -4.92, 43.49], [-2.36, -3.37, 43.45], [-1.42, -1.95, 42.6], [-2.57, -0.46, 42.57], [-1.05, -2.44, 40.82], [-8.03, -3.93, 40.79], [-3.88, -1.39, 39.94], [-2.69, -2.94, 39.9], [-9.3, -4.92, 38.07], [-2.36, -3.37, 38.03], [-1.42, -1.95, 37.18], [-2.57, -0.46, 37.15], [-1.05, -2.44, 35.4], [-8.03, -3.93, 35.37], [-3.88, -1.39, 34.52], [-2.69, -2.94, 34.49], [-9.3, -4.92, 32.67], [-2.37, -3.39, 32.63], [-1.45, -1.96, 31.84], [-2.58, -0.46, 31.76], [-1.05, -2.47, 30.05], [-8.02, -3.94, 30.0], [-3.88, -1.36, 29.09], [-2.7, -2.82, 29.08], [-6.86, -2.81, 48.62], [-7.96, -1.39, 48.82], [-9.04, -7.89, 48.08], [-2.06, -6.4, 47.98], [-6.64, -0.46, 46.23], [-5.5, -1.94, 46.16], [-3.37, -7.33, 45.36], [-8.28, -0.97, 45.33], [-6.76, -2.94, 43.49], [-7.95, -1.39, 43.45], [-9.05, -7.88, 42.6], [-2.06, -6.39, 42.57], [-6.64, -0.46, 40.82], [-5.49, -1.95, 40.79], [-3.37, -7.32, 39.94], [-8.29, -0.96, 39.9], [-6.76, -2.94, 38.07], [-7.95, -1.39, 38.03], [-9.05, -7.88, 37.18], [-2.06, -6.39, 37.15], [-6.64, -0.46, 35.4], [-5.49, -1.95, 35.37], [-3.37, -7.32, 34.52], [-8.29, -0.96, 34.49], [-6.75, -2.94, 32.66], [-7.94, -1.39, 32.6], [-9.02, -7.86, 31.8], [-2.07, -6.4, 31.76], [-6.58, -0.43, 29.93], [-5.45, -1.98, 29.86], [-3.35, -7.38, 29.16], [-8.36, -0.9, 29.52]], "relaxed_positions_A": [[-6.1, -4.95, 7.18], [-4.07, -3.78, 7.36], [-6.11, -1.54, 7.51], [-6.11, -7.21, 7.72], [-4.07, -6.17, 8.61], [-4.07, -3.37, 9.79], [-6.1, -2.22, 10.51], [-6.11, -7.87, 10.73], [-4.07, -5.6, 10.94], [-6.1, -4.46, 11.65], [-6.1, -1.76, 12.93], [-4.07, -0.64, 13.69], [-4.07, -6.28, 13.87], [-6.1, -4.01, 14.05], [-4.07, -2.89, 14.81], [-4.07, -0.19, 16.09], [-4.07, -6.98, 16.84], [-6.1, -4.71, 17.02], [-4.07, -2.44, 17.21], [-6.1, -1.32, 17.96], [-4.07, -6.53, 19.24], [-6.1, -5.41, 20.0], [-4.07, -3.14, 20.18], [-6.1, -0.87, 20.36], [-6.1, -7.66, 21.11], [-6.08, -4.99, 22.4], [-4.08, -3.83, 23.15], [-6.09, -1.54, 23.25], [-6.05, -7.25, 23.52], [-4.13, -6.02, 24.32], [-4.18, -3.37, 25.58], [-6.18, -2.0, 26.1], [-3.88, -0.18, 26.79], [-4.08, -5.42, 26.82], [-6.65, -3.89, 27.28], [-2.04, -4.95, 7.18], [-8.14, -3.78, 7.36], [-2.04, -1.54, 7.51], [-2.04, -7.21, 7.72], [-8.14, -6.17, 8.61], [-8.14, -3.37, 9.79], [-2.04, -2.22, 10.51], [-2.04, -7.87, 10.73], [-8.14, -5.6, 10.94], [-2.03, -4.46, 11.65], [-2.03, -1.76, 12.93], [-8.14, -0.64, 13.69], [-8.14, -6.28, 13.87], [-2.03, -4.01, 14.05], [-8.14, -2.89, 14.81], [-8.14, -0.19, 16.09], [-8.14, -6.98, 16.84], [-2.03, -4.71, 17.02], [-8.14, -2.44, 17.21], [-2.03, -1.32, 17.96], [-8.14, -6.53, 19.24], [-2.03, -5.41, 20.0], [-8.14, -3.14, 20.18], [-2.03, -0.87, 20.36], [-2.03, -7.66, 21.11], [-2.08, -4.98, 22.4], [-8.15, -3.92, 23.14], [-2.05, -1.59, 23.36], [-2.06, -7.19, 23.56], [-8.06, -6.2, 24.24], [-8.15, -3.17, 25.36], [-1.99, -2.47, 26.51], [-2.13, -7.75, 26.52], [-7.88, -5.84, 26.62], [-1.72, -4.78, 27.36], [-4.32, -0.82, 48.65], [-7.46, -7.3, 48.85], [-6.51, -5.89, 48.11], [-7.65, -4.4, 48.01], [-6.14, -6.37, 46.26], [-4.99, -7.85, 46.19], [-8.97, -5.34, 45.39], [-7.77, -6.89, 45.36], [-4.22, -0.94, 43.52], [-7.45, -7.3, 43.48], [-6.51, -5.88, 42.63], [-7.66, -4.4, 42.6], [-6.14, -6.38, 40.85], [-4.99, -7.86, 40.82], [-8.97, -5.33, 39.97], [-7.78, -6.87, 39.93], [-4.22, -0.94, 38.1], [-7.45, -7.3, 38.06], [-6.51, -5.88, 37.21], [-7.66, -4.4, 37.18], [-6.14, -6.38, 35.43], [-4.99, -7.86, 35.4], [-8.97, -5.33, 34.56], [-7.78, -6.87, 34.52], [-4.23, -0.95, 32.68], [-7.43, -7.3, 32.65], [-6.5, -5.88, 31.78], [-7.65, -4.41, 31.81], [-6.13, -6.4, 29.96], [-2.96, 0.01, 29.99], [-9.07, -5.26, 29.27], [-7.86, -6.71, 29.08], [-3.81, -6.75, 48.65], [-4.91, -5.32, 48.85], [-3.96, -3.92, 48.11], [-5.11, -2.43, 48.01], [-3.6, -4.39, 46.26], [-2.45, -5.88, 46.19], [-6.43, -3.36, 45.39], [-5.23, -4.91, 45.36], [-3.72, -6.87, 43.52], [-4.91, -5.33, 43.48], [-3.97, -3.91, 42.63], [-5.12, -2.42, 42.6], [-3.6, -4.4, 40.85], [-2.44, -5.88, 40.82], [-6.43, -3.35, 39.97], [-5.24, -4.9, 39.93], [-3.72, -6.87, 38.1], [-4.91, -5.33, 38.06], [-3.97, -3.91, 37.21], [-5.12, -2.42, 37.18], [-3.6, -4.4, 35.43], [-2.44, -5.88, 35.4], [-6.43, -3.35, 34.56], [-5.24, -4.9, 34.52], [-3.72, -6.88, 32.69], [-4.9, -5.33, 32.63], [-3.98, -3.88, 31.79], [-5.14, -2.4, 31.74], [-3.56, -4.35, 30.01], [-2.48, -5.89, 30.02], [-6.4, -3.48, 29.2], [-5.13, -4.96, 29.09], [-1.27, -4.77, 48.65], [-2.37, -3.35, 48.85], [-1.42, -1.94, 48.11], [-2.57, -0.45, 48.01], [-1.05, -2.41, 46.26], [-8.04, -3.9, 46.19], [-3.88, -1.38, 45.39], [-2.69, -2.93, 45.36], [-9.31, -4.9, 43.52], [-2.36, -3.35, 43.48], [-1.43, -1.93, 42.63], [-2.58, -0.44, 42.6], [-1.05, -2.42, 40.85], [-8.04, -3.91, 40.82], [-3.89, -1.37, 39.97], [-2.7, -2.92, 39.93], [-9.31, -4.9, 38.1], [-2.36, -3.35, 38.06], [-1.43, -1.93, 37.21], [-2.58, -0.44, 37.18], [-1.05, -2.42, 35.43], [-8.04, -3.91, 35.4], [-3.89, -1.37, 34.56], [-2.7, -2.92, 34.52], [-9.31, -4.91, 32.69], [-2.37, -3.37, 32.66], [-1.45, -1.94, 31.86], [-2.58, -0.45, 31.8], [-1.04, -2.45, 30.08], [-8.02, -3.93, 30.03], [-3.88, -1.35, 29.12], [-2.69, -2.81, 29.07], [-6.86, -2.8, 48.65], [-7.96, -1.37, 48.85], [-9.05, -7.87, 48.11], [-2.06, -6.38, 48.01], [-6.65, -0.44, 46.26], [-5.5, -1.92, 46.19], [-3.38, -7.31, 45.39], [-8.28, -0.96, 45.36], [-6.77, -2.92, 43.52], [-7.96, -1.37, 43.48], [-9.05, -7.86, 42.63], [-2.07, -6.37, 42.6], [-6.65, -0.44, 40.85], [-5.49, -1.93, 40.82], [-3.38, -7.3, 39.97], [-8.29, -0.94, 39.93], [-6.77, -2.92, 38.1], [-7.96, -1.37, 38.06], [-9.05, -7.86, 37.21], [-2.07, -6.37, 37.18], [-6.65, -0.44, 35.43], [-5.49, -1.93, 35.4], [-3.38, -7.3, 34.56], [-8.29, -0.94, 34.52], [-6.75, -2.93, 32.68], [-7.95, -1.37, 32.64], [-9.02, -7.85, 31.82], [-2.07, -6.39, 31.81], [-6.58, -0.42, 29.97], [-5.46, -1.97, 29.88], [-3.35, -7.36, 29.21], [-8.35, -0.88, 29.52]], "largest_force_eV_per_A": 0.041}, "run_times": ["structure search with the learned potential PET-MAD and D3 (198 atoms): 462 s on 16 vCPUs (AMD EPYC).", "r²SCAN+rVV10 potentials and edges of a bulk crystal in our DFT code, 2 runs (5 to 8 atoms): 5 s each on 16 vCPUs (AMD EPYC).", "HSE06 band edges of a bulk crystal in our DFT code, 2 runs (5 to 8 atoms): 7 to 10 s each on 16 vCPUs (AMD EPYC, Intel Xeon).", "r²SCAN+rVV10 relaxation of a slab in our DFT code, 3 runs (70 to 198 atoms): 53 to 524 s each on 16 vCPUs (AMD EPYC).", "r²SCAN+rVV10 single point of a slab in our DFT code, 3 runs (70 to 198 atoms): 83 to 488 s each on 16 vCPUs (AMD EPYC)."]}